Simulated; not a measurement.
{"material": "Ccce AuSn₄(010) on I4/mmm Na₄OI₂(001)", "family": "metals on semiconductors and insulators", "design": {"substrate": "Na4OI2", "film": "AuSn4", "fit": 1}, "method": "One abrupt interface between two stoichiometric slabs in vacuum, at 0 K, with the film strained to the substrate. Each crystal was relaxed beforehand in r²SCAN+rVV10 in VASP. The learned potential PET-MAD ranked its faces and endings, and with D3 chose the arrangement, and but for a ferromagnet set the film's thinning and inner displacements and each slab's far face, which DFT holds as they are. r²SCAN+rVV10 in our DFT code (PAW, 480 eV, dipole correction) relaxed up to 6 Å on each side of the interface, and the same atoms of each slab alone, for up to three pairs of endings. The values are those of the pair with the highest work of separation less what its two cuts cost in the potential. Band edges are those of the unstrained bulk crystals in HSE06, plus any spin–orbit shift from r²SCAN in VASP, lined up by the atoms' potentials in each slab's middle, and followed to the interface along any field there.", "check_against_measurements": {"summary": "The barriers were compared with published measurements on 249 pairs, whatever face was measured and with a pair's two barriers related by its measured gap, and were 0.45 eV off for electrons and 0.53 for holes (root mean square), with the largest misses on wide gaps. Their differences between two substrates under one metal beat predicting none, though for electrons only narrowly without the gaps of over 5 eV, but those between two metals on one substrate didn't: they were 0.44 eV off against 0.38, though 70% of those measured at 0.2 eV or more had the right sign. The works were compared with those of 62 pairs, mostly from liquid drops on ceramics or glass and then raised by 28% (the median by which the solid metals' calculated surface energies exceed their liquids' measured surface tensions), and were 0.76 J/m² too high on average, most of all on nitrides, SiC and diamond, and their differences were worse than predicting none (1.04 against 0.54 J/m²). The dipole is unchecked. Where two metals' barriers were calculated to differ by 0.65 eV or more, the measured difference was typically a third of that, so a ranking of metals is the calculation's, and may not hold in real contacts. The 25 electron barriers that were calculated at 0.6 eV or less, with 1.5 eV or more for holes, were 0.5 eV too low on average. About a fifth of the library was added after this comparison: most of its magnets, ordered alloys and semimetals, every crystal of over 24 atoms, and those with Pr, Nd or a noble gas. Eleven electron barriers with those metals, seven of them Cr's, were then 0.77 eV off, or 0.43 without Cr on BN, which was 2.2 eV too low. Three more were stopped unfinished.", "properties": {"electron barrier": {"bar": "missed, with an error in a change of substrate of 0.63 eV, against a bar of 0.40 and 1.31 for predicting no change", "least_change_taken_as_resolved": "0.65 eV"}, "hole barrier": {"bar": "missed, with an error in a change of substrate of 0.80 eV, against a bar of 0.40 and 1.71 for predicting no change", "least_change_taken_as_resolved": "0.8 eV"}}, "failed": {"a barrier's change between two metals on one substrate": "an error of 0.44 eV, against a bar of 0.40 and 0.38 for predicting no change", "work of separation": "an error in a change of 1.04 J/m², against a bar of 0.45 and 0.54 for predicting no change"}}, "known_limit": "Against measurements of liquid metals on crystals with a gap, this method's works of separation did worse than predicting no change. They are those of ideal, clean faces, and can be many times the measured ones, above all on diamond, SiC and nitrides. Our DFT code often warns that a k-mesh, which is shifted off Γ, lacks the crystal's symmetry. For 107 bulk crystals with that warning, the HSE06 gaps were within 0.1 eV of VASP's. Its effect on the slabs is untested.", "warnings": ["Nothing tests whether the two crystals would react, or whether this interface could be grown. Other faces, endings or oxygen contents can give very different values."], "substrate": {"formula": "Na4OI2", "space_group": "I4/mmm", "lattice_lengths_A": [4.601, 4.601, 15.753], "face": "(001)", "cells_in_the_ending": 1, "outer_planes_before_relaxing": "NaI, Na₂O at 2.4 Å", "hse06_gap_eV": 3.72, "spin_orbit_coupling_included": true, "bare_ionisation_energy_eV": 5.36, "bare_electron_affinity_eV": 1.63}, "film": {"formula": "AuSn4", "space_group": "Ccce", "lattice_lengths_A": [6.533, 11.803, 6.516], "face": "(010)", "cells_in_the_ending": 1, "outer_planes_before_relaxing": "Au, Sn₄ at 1.5 Å", "bare_work_function_eV": 4.35}, "fit": "1 cell of AuSn₄(010) on 2 of Na₄OI₂(001), with [100] along [1-10], in 42.3 Å² and 62 atoms; the film is strained by −0.1% and −0.4% in the plane and +0.4% along its normal", "values": {"electron_barrier_eV": 2.54, "hole_barrier_eV": 1.19, "work_of_separation_J_per_m2": 0.29, "shortest_distance_across_A": 3.22, "interface_dipole_eV": 0.18}, "standard_errors": {}, "definitions": {"electron_barrier_eV": "The substrate's conduction edge less the Fermi level.", "hole_barrier_eV": "The Fermi level less the substrate's valence edge.", "work_of_separation_J_per_m2": "The energy to part the interface into two relaxed slabs, with the film still strained.", "shortest_distance_across_A": "The shortest distance between an atom of the substrate and one of the film.", "interface_dipole_eV": "How far joining raises the film's levels against the substrate's, from where a common vacuum level puts them."}, "search": ["the learned potential PET-MAD, with D3's dispersion, relaxed 32 placings, and has a work of separation of 0.30 J/m² for this one", "Na₄OI₂ ends, before relaxing and in one cell of its face, in NaI, Na₂O at 2.4 Å", "AuSn₄ ends, before relaxing and in one cell of its face, in Au, Sn₄ at 1.5 Å"], "other_endings": [], "bonding": "shortest distance across 3.22 Å (Au–Na, the film's atom first); contacts within 1.17 times their covalent radii and 0.7 Å of both atoms' shortest: Au–Na 2.4 per nm² at 3.22 Å", "structure": {"cell_A": [[4.601, 4.601, 0.0], [-4.601, 4.601, 0.0], [0.0, 0.0, 48.0]], "symbols": "I Na Na Na O Na I I Na Na Na O Na I I Na Na Na O Na I I Na Na Na O Na I I Na Na Na O Na I I Na Na Na O Na I Au Sn Sn Sn Sn Sn Sn Sn Sn Au Au Sn Sn Sn Sn Sn Sn Sn Sn Au", "substrate_atoms": 42, "positions_from_the_learned_potential_A": [[2.3, 2.3, 7.38], [0.0, 9.2, 7.58], [-2.29, 4.61, 9.8], [-0.01, 2.3, 9.81], [-4.6, 4.6, 9.81], [0.0, 0.0, 12.06], [-2.3, 6.9, 12.2], [0.0, 0.0, 15.27], [-2.3, 6.9, 15.42], [0.0, 2.3, 17.68], [-2.3, 4.6, 17.68], [-2.3, 6.9, 17.68], [-2.3, 6.9, 19.93], [0.0, 0.0, 20.08], [-2.3, 6.9, 23.15], [0.0, 0.0, 23.3], [-2.3, 4.6, 25.55], [0.0, 2.3, 25.55], [-4.59, 4.6, 25.54], [-4.59, 4.6, 27.83], [-2.29, 6.9, 27.84], [2.3, 6.9, 7.38], [0.0, 4.6, 7.58], [2.31, 4.61, 9.8], [-0.01, 6.9, 9.81], [0.0, 4.6, 9.81], [0.0, 4.6, 12.06], [-2.3, 2.3, 12.2], [0.0, 4.6, 15.27], [-2.3, 2.3, 15.42], [-0.0, 6.9, 17.68], [2.3, 4.6, 17.68], [2.3, 6.9, 17.68], [2.3, 6.9, 19.93], [0.0, 4.6, 20.08], [2.3, 6.9, 23.15], [0.0, 4.6, 23.3], [2.31, 4.6, 25.55], [0.0, 6.91, 25.55], [0.01, 4.6, 25.54], [0.0, 4.6, 27.8], [2.31, 6.9, 27.84], [0.04, 4.59, 40.62], [-2.54, 4.57, 40.15], [2.63, 4.62, 40.16], [0.02, 7.19, 40.21], [0.06, 2.0, 40.2], [-1.46, 4.6, 37.35], [1.57, 4.6, 37.36], [0.05, 7.68, 37.32], [0.05, 1.52, 37.31], [-2.25, 2.3, 35.79], [-2.25, 6.9, 35.79], [0.05, 6.12, 34.23], [0.05, 3.09, 34.23], [-3.02, 4.6, 34.24], [3.13, 4.6, 34.25], [0.06, 6.59, 31.34], [0.02, 2.59, 31.34], [-1.97, 4.61, 31.44], [2.06, 4.58, 31.45], [-4.56, 4.59, 30.96]], "relaxed_positions_A": [[2.3, 2.3, 7.38], [0.0, 9.2, 7.58], [-2.29, 4.61, 9.8], [-0.01, 2.3, 9.81], [-4.6, 4.6, 9.81], [0.0, 0.0, 12.06], [-2.3, 6.9, 12.2], [0.0, 0.0, 15.27], [-2.3, 6.9, 15.42], [0.0, 2.3, 17.68], [-2.3, 4.6, 17.68], [-2.3, 6.9, 17.68], [-2.3, 6.9, 19.93], [0.0, 0.0, 20.08], [-2.3, 6.9, 23.15], [0.0, 0.0, 23.3], [-2.3, 4.6, 25.54], [0.0, 2.3, 25.54], [-4.6, 4.6, 25.54], [-4.6, 4.6, 27.8], [-2.3, 6.9, 27.94], [2.3, 6.9, 7.38], [0.0, 4.6, 7.58], [2.31, 4.61, 9.8], [-0.01, 6.9, 9.81], [0.0, 4.6, 9.81], [0.0, 4.6, 12.06], [-2.3, 2.3, 12.2], [0.0, 4.6, 15.27], [-2.3, 2.3, 15.42], [0.0, 6.9, 17.68], [2.3, 4.6, 17.68], [2.3, 6.9, 17.68], [2.3, 6.9, 19.93], [0.0, 4.6, 20.08], [2.3, 6.9, 23.15], [0.0, 4.6, 23.3], [2.31, 4.6, 25.54], [0.0, 6.9, 25.54], [0.0, 4.6, 25.54], [0.0, 4.6, 27.77], [2.31, 6.9, 27.94], [0.04, 4.59, 40.67], [-2.54, 4.57, 40.19], [2.63, 4.61, 40.21], [0.02, 7.19, 40.26], [0.06, 1.99, 40.25], [-1.46, 4.6, 37.4], [1.57, 4.59, 37.4], [0.05, 7.67, 37.36], [0.05, 1.52, 37.36], [-2.25, 2.29, 35.84], [-2.25, 6.89, 35.83], [0.05, 6.11, 34.33], [0.05, 3.08, 34.32], [-3.03, 4.59, 34.33], [3.12, 4.59, 34.33], [0.05, 6.61, 31.44], [0.04, 2.58, 31.44], [-1.97, 4.6, 31.53], [2.07, 4.58, 31.53], [-4.56, 4.59, 31.01]], "largest_force_eV_per_A": 0.022}, "run_times": ["structure search with the learned potential PET-MAD and D3 (62 atoms): 130 s on 16 vCPUs (AMD EPYC).", "r²SCAN+rVV10 potentials and edges of a bulk crystal in our DFT code (7 atoms): 6 s on 16 vCPUs (Intel Xeon).", "HSE06 band edges of a bulk crystal in our DFT code (7 atoms): 10 s on 16 vCPUs (AMD EPYC).", "r²SCAN+rVV10 relaxation of a slab in our DFT code, 3 runs (20 to 62 atoms): 41 to 157 s each on 16 vCPUs (AMD EPYC, Intel Xeon).", "r²SCAN+rVV10 single point of a slab in our DFT code, 3 runs (20 to 62 atoms): 25 to 123 s each on 16 vCPUs (AMD EPYC)."]}